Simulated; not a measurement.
{"film": "amorphous Ga–Zn oxide (Ga:Zn = 5:1)", "defect": "one F in place of an O", "series": "F atoms in place of O in amorphous Ga–Zn oxide (Ga:Zn = 5:1), from site to site", "method": "Plane-wave PAW DFT in our DFT code, at the one k-point (¼, ¼, ¼) and at the film's own fixed lattice. r²SCAN found the structures, with the middle of a smooth cutoff at 330 eV in the searches and then at 540 eV. HSE06, DD-PBE0 and HISS are single points at those structures, at 510 eV. DD-PBE0 has 1/ε∞ = 0.309 of exact exchange, by the film's calculated ε∞, and HISS is a double range-separated hybrid. An even number of electrons was relaxed without spin, and then tested for a lower magnetic state in r²SCAN, but not in the hybrids. \"HSE06, relaxed\" is no single point, but has each structure converged again in HSE06. At each charge DFT relaxed starting structures about the site. Where a first round of those gave a form of the wanted sort, with an even number of electrons, a learned potential proposed more. The lowest form of that sort was taken, which needn't be the lowest in the cell. Where hops were searched, it then settled, step by step, into any lower minimum that it reaches with its charge kept, either over less than 0.2 eV or, if that minimum is no hop away, by a way no higher than its lowest hop. The film wasn't annealed about it. At +1 it's the ion F⁻ at the chosen O's site, or within 2.5 Å of it. At −1, r²SCAN searched for a form that traps two further electrons on metals, of which one lies within 4.2 Å of that site or of the ion. Where there is none, or the level (+1/−1) lies over the conduction edge, it's a shallow donor as far as this search shows, and any such trap is at most metastable. Its starts had the ion at or beside its site, so that form and level are for an ion that has had no time to diffuse away. Parting into a neutral vacancy and a distant ion is often lower, and is estimated apart, where both were calculated. That adds the vacancy's formation energy to that of the added ion that is its cell's lowest in r²SCAN, with no interaction or barrier. Charge 0 wasn't searched, since all three traps of one electron that we tested gave it to the band in a larger cell. A hop moves the defect by over 1.5 Å, or changes which anions are bonded to each other. It keeps its charge all the way, and in r²SCAN has a barrier back of at least 0.15 eV. Ways on which the charge leaves for a band weren't aimed at, and don't count. A move of under 2.5 Å counts only if the ion both loses a metal and gains one. Changing places with an O was hardly searched. A hop may only cross the void that it's in, and leaving that can take several times as much, so the lowest doesn't show how mobile it is. Its hops were aimed at places between the film's atoms. Most leave its own site vacant, though an O may move in. Those by way of a second vacancy, which may be far lower, weren't searched. A hop's barrier is r²SCAN's highest saddle over the start, with no zero-point energy or correction for images. Where it has several, those within 0.1 eV of that one were tested too, and some lower ones, as where its prefactor is large. Its rate adds the waiting time over any of them that lengthens the wait by a quarter or more in some method. An untested one may still be the slowest. A rate is along that one way, and counts no time in any minimum but the start. A hop's end may fall further. A single hop may be undone, so these aren't the activation energies of diffusion. Climbing-image nudged elastic bands (NEBs) ran towards the likeliest neighbouring minima. A saddle was sought at each hump, and any that converged was relaxed down both sides, until saddles, or NEBs with no hump, joined the two ends, or a few rounds had run. The lowest hops found are given, with each sort of end in turn. Rates are from harmonic transition-state theory with quantum modes and no thermal expansion, times Skodje and Truhlar's tunnelling factor for a parabolic barrier. A prefactor is one saddle's rate divided by exp(−barrier/kT), so it includes the zero-point energy, which the barrier leaves out. Every method's rate has r²SCAN's prefactor, in which any other mode within 15 cm⁻¹ of zero counts as 15. The modes are the whole cell's, at the lower cutoff. Structures and charges are r²SCAN's. A way that was still unjoined after a few rounds of NEBs was dropped, unless those put it under every joined hop, in which case more were run. In, Ga and Zn count as bonded to O, F or N within 2.65, 2.35 and 2.5 Å, and to Cl within 0.35 more. Two anions are bonded within 2.1 Å, or 2.3 with Cl. A metal's count of O leaves out an added O₂. Its bond to O is broken or made if it passes that length by 0.15 Å on both sides.", "film's_making": "The film is modelled by 8 cubic, periodic and stoichiometric cells of 174 atoms, with no surface and no hydrogen of their own. A learned potential cooled each from a melt, at 10 K/ps from 1,900 to 700 K, at no pressure. r²SCAN relaxed the cells to zero pressure, though a cube keeps a shear stress of about 1 GPa, and aged them: it put a vacancy (neutral, and +2) or a proton at each O, or a hydride beside each metal atom, relaxed, undid that and relaxed again, and kept any form that was over 0.04 eV lower with no O–O or metal–metal bond. A wider search can still find lower ones. A sputtered or ALD film isn't made so, and its structure may differ.", "known_errors": "At 14 sites of seven such defects in two compositions, r²SCAN's search was repeated with about twice the starts and paths. Two, of F and Cl in an O's place, found lower starts and hadn't ended. Of the others' 14 lowest barriers, eight stayed within 0.05 eV, and six fell, by 3 to 23%, so a lower hop is often missed. Converged again in cells four times as large, in r²SCAN at the lower cutoff, 13 barriers moved by 0.06 eV (root mean square; 4% of their mean), and one of them by about 20%. Another, which moves 26 atoms, didn't converge there. At the same structures, 94 r²SCAN barriers, none of them O₂'s, differed in VASP by 0.05 eV (root mean square; 4% of their mean), and the oxide ion's by 9%. Against the RPA at the same structures, 131 barriers of F, Cl, N₂ and the oxide ion differed by 8% in r²SCAN, 4% in HSE06, 5% in DD-PBE0 and 14% in HISS (root mean squares, over their mean of 1.3 eV). These defects' prefactors weren't tested, and nor was the harmonic approximation.", "lab_check": "We know of no measured barrier or rate that is surely this defect's, so these values are unchecked.", "cell": {"atoms": "Ga60 Zn12 O102", "side_Å": 12.83, "film's_density_g/cm³": 5.2}, "site": "cell 3, site 162 (Ga3), an O that was chosen at random, apart from its cell's others", "charges": [{"charge": "+1", "start": {"it_is": "a fluoride ion", "its_anions": [{"atom": "F", "its_metals_(and_how_many_O_each_has)": "Ga at 1.95 Å (4 O), Ga at 2.00 Å (4 O)", "Bader_charge_e": -0.79}]}, "search": "18 relaxations at neighbouring places, 13 NEBs and 15 saddles, some of which may be the same", "hops": [{"hop": "F changes places with an O", "its_move_Å": 2.58, "its_metals": {"kept": "Ga", "lost": "Ga", "gained": "Ga"}, "from_its_site_at_the_start_and_the_end_Å": [0.4, 2.6], "an_O_ends_within_1_Å_of_where_it_was": true, "saddles_on_the_way": 4, "film's_change": {"furthest_move": "O by 2.77 Å", "move_over_0.5_Å": "1 O, 1 F and 1 Ga", "bonds_broken": "2 Ga–O", "bonds_made": "2 Ga–O"}, "saddle": {"its_unstable_mode_moves_most": "O", "its_anions": [{"atom": "F", "its_metals_(and_how_many_O_each_has)": "Ga at 1.95 Å (4 O), Zn at 2.07 Å (4 O)", "Bader_charge_e": -0.81}], "moving_O's_metals": "Ga at 1.89 Å (4 O), Ga at 1.89 Å (5 O), Ga at 2.21 Å (5 O), Ga at 2.34 Å (5 O)", "atoms_within_3.5_Å_of_the_moving_O_xyz": "O 0.00 0.00 0.00; Ga -0.16 0.28 -1.86; Ga 1.28 -1.23 0.64; Ga -0.53 2.06 0.63; Ga -1.53 -0.47 1.71; O -0.86 1.93 -1.17; F 0.36 -1.60 -1.99; O 0.04 -1.50 2.11; O -0.75 1.15 2.28; O 2.55 0.08 1.62; O 2.62 -1.63 -0.69; O 1.14 2.71 1.24; Ga 2.65 1.66 0.68; O 0.88 -3.21 0.29; O 1.04 1.15 -3.01; O -3.03 0.80 1.52", "imaginary_wavenumber_cm⁻¹": 87}, "end": {"it_is": "a fluoride ion", "its_anions": [{"atom": "F", "its_metals_(and_how_many_O_each_has)": "Ga at 1.97 Å (4 O), Ga at 1.98 Å (4 O)", "Bader_charge_e": -0.8}]}, "end_over_the_start_eV": {"r²SCAN": -0.11, "HSE06": -0.13, "DD-PBE0": -0.2, "HISS": -0.3, "HSE06, relaxed": -0.14}, "barrier_eV": {"r²SCAN": 1.46, "HSE06": 1.52, "DD-PBE0": 1.5, "HISS": 1.53, "HSE06, relaxed": 1.52}, "barrier's_range_across_methods": {"eV": 0.08, "percent_of_their_mean": 5}, "zero-point_change_eV": 0.01, "other_saddles_that_slow_it": [{"over_r²SCAN's_highest_eV": {"r²SCAN": -0.06, "HSE06": -0.06, "DD-PBE0": -0.04, "HISS": -0.02}, "imaginary_wavenumber_cm⁻¹": 59, "zero-point_change_eV": -0.01, "prefactor_THz": {"100 °C": 13.0, "250 °C": 14.0, "400 °C": 14.0}}], "rates": {"100 °C": {"prefactor_THz": 4.9, "log10_of_the_rate_per_second": {"r²SCAN": -7.0, "HSE06": -7.8, "DD-PBE0": -7.7, "HISS": -8.1, "HSE06, relaxed": -7.9}, "range_in_decades": 1.1}, "250 °C": {"prefactor_THz": 5.8, "log10_of_the_rate_per_second": {"r²SCAN": -1.3, "HSE06": -1.9, "DD-PBE0": -1.8, "HISS": -2.1, "HSE06, relaxed": -1.9}, "range_in_decades": 0.8}, "400 °C": {"prefactor_THz": 6.2, "log10_of_the_rate_per_second": {"r²SCAN": 1.8, "HSE06": 1.4, "DD-PBE0": 1.4, "HISS": 1.2, "HSE06, relaxed": 1.3}, "range_in_decades": 0.6}}, "notes": ["Its rates count the other saddle given too, while the barrier and the prefactor beside them are those of r²SCAN's highest alone. A height over it is from single points at both saddles, as the search left them, with spin tested only at a narrow gap. Relaxed HSE06 takes HSE06's."]}], "barriers_of_the_other_hops_that_were_found,_in_r²SCAN_at_the_lower_cutoff_eV": [1.65, 1.94, 1.97, 2.54, 2.88], "notes": ["r²SCAN's search also met a minimum 0.49 eV under the start, with the defect 2.8 Å away and 6 of the atoms moved by over 0.5 Å."]}], "note_on_the_runs": "A run of rough relaxations has up to four, with the time of all and the steps of the longest.", "run_times": ["rough r²SCAN relaxations of a search, in our DFT code, 5 runs (174 atoms): 551 to 1,136 s each on 4 vCPUs (AMD EPYC, Intel Xeon).", "rough r²SCAN bands, with their saddles and descents, in our DFT code, 13 runs (174 atoms): 388 to 9,064 s each on 4 vCPUs (AMD EPYC, Intel Xeon).", "r²SCAN saddle search and single point, in our DFT code (174 atoms): 612 s on 8 vCPUs (Intel Xeon).", "single points in HSE06, DD-PBE0, HISS, with the search for lower states, in our DFT code, 2 runs (174 atoms): 38 to 62 s each on one H100.", "HSE06 saddle search and single point, in our DFT code (174 atoms): 34 s on one H100.", "r²SCAN relaxation and single point, in our DFT code (174 atoms): 475 s on 8 vCPUs (Intel Xeon).", "HSE06 relaxation and single point, in our DFT code (174 atoms): 22 s on one H100.", "the whole cell's rough r²SCAN force constants, by finite differences, in our DFT code, 3 runs (174 atoms): 216 to 247 s each on one H100.", "single points in r²SCAN, HSE06, DD-PBE0, HISS, with the search for lower states, in our DFT code, 2 runs (174 atoms): 40 to 50 s each on one H100."]}